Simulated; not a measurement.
{"property": "nucleation of a metal on a surface: a small cluster, flat against heaped", "metal": "Mn", "atoms": 4, "substrate": "monolayer WS₂", "series": ["Mn clusters on monolayer WS₂, by the number of atoms", "Clusters of 4 atoms on monolayer WS₂, by the metal", "Clusters of 4 Mn atoms, by the substrate"], "slab": "It's one free-standing layer. Its cell has 48 atoms.", "method": "Plane-wave PAW DFT, with a dipole correction, a 2×2 k-mesh and 0.03 eV of Gaussian smearing, from which the energies are extrapolated to none. r²SCAN+rVV10 (cutoff 510 eV) chose the structures. PBEsol (420 eV) and rev-vdW-DF2 (420 eV) relaxed those again wherever they give a value, with no wider search. Each of these has its own lattice constant. HSE06+D3(BJ) (420 eV) gives single points on r²SCAN+rVV10's structures. In the DFT code each final energy had a search for lower electronic states with collinear spins, which doesn't try every magnetic order. There is no spin–orbit, zero-point or thermal term, and no vibrations were calculated. The free atom is in each method's lowest state, which needn't be the real atom's.", "search": "The learned potentials PET-MAD-S v1.6.0 and PET-OMat-S v1.0.0 (with D3) and a third one relaxed 450 random, grown and altered starts, and any that split or came within 4.3 Å of its periodic image was dropped. r²SCAN+rVV10 at 450 eV on a 1×1 k-mesh shifted off Γ began to relax 17 of their low structures, and went on with 8, of which 3 had the full settings. A potential also chose some of the relaxations' steps, but every structure here ends on DFT's own forces (at most 0.06 eV/Å, or 0.08 in the other relaxed methods). In PBEsol and rev-vdW-DF2 the lone adatom is a lower one, at another site or spin than the one that is printed, from a separate search for its diffusion in the same cell. The clusters had no such search, so that is left out of the agreement on the binding's sign.", "definitions": "A cluster is heaped if an atom sits on top of others, or stands over 1.2 Å above one and clearly further from the slab, so an upright one counts. Any other is called flat, and can be tilted, puckered or even three-dimensional. Either may be a saddle. One under which a bond of the slab has parted counts apart, as reacted. Reactions, alloying and defects weren't searched for. But for their difference, the energies are of the lower of flat and heaped, and a positive binding is a gain.", "known_errors": "This method missed our own marks against measurements. In r²SCAN+rVV10, dimers' binding on metals had a median error of 47% (0.09 eV; always guessing the measured median gives 34%), too strong in 6 of 14, with the right sign in 10 of 11 changes over 0.1 eV. Lone atoms' binding, nearly all on metals, had a median error of 26% (0.53 eV; always guessing the measured median gives 15%), too strong in 21 of 26, with the right sign in 48 of 62 changes over 0.1 eV. Whether the flat cluster of six is the lower gave the observed wetting in 50 of 59 pairs, and wrongly said 'wets' in 9 and 'does not wet' in 0, while guessing that metals alone are wetted gets 50. No nitride, silica or passivated face was among these. A search of twice the effort from another seed, on 25 random pairs of this sort, ended over 0.1 eV lower for 8 of 129 structures and as much higher for 1 (by at most 1.2 eV, or 11% of that one's binding against free atoms). It found 6 forms that the first hadn't, and missed 3. With a denser mesh (and a metal one layer thicker) or a wider sheet, the binding per atom of 12 clusters of four against free atoms moved by at most 0.09 eV (2%). Heaped less flat moved by at most 0.11 eV (10% of its mean size), but for one case whose new search missed the lowest heap, by 2.0 eV.", "doubts": ["Some of these results are doubtful; see the notes after them."], "energies_eV": {"heaped less flat, for the whole cluster (positive if flat is lower)": {"r²SCAN+rVV10": -0.3, "PBEsol": -0.03, "rev-vdW-DF2": -0.61, "HSE06+D3(BJ)": -0.02}, "binding per atom, against lone adatoms": {"r²SCAN+rVV10": 0.92, "PBEsol": 0.91, "rev-vdW-DF2": 0.96, "HSE06+D3(BJ)": 0.77}, "binding of the last atom, against a lone adatom": {"r²SCAN+rVV10": 1.43, "PBEsol": 1.26, "rev-vdW-DF2": 1.33}, "binding per atom, against free atoms": {"r²SCAN+rVV10": 1.57, "PBEsol": 2.14, "rev-vdW-DF2": 1.69, "HSE06+D3(BJ)": 1.21}, "binding against two clusters, of 2 and 2 atoms": {"r²SCAN+rVV10": 2.01, "PBEsol": 1.72, "rev-vdW-DF2": 2.52, "HSE06+D3(BJ)": 1.63}}, "agreement_on_the_sign": {"heaped less flat, for the whole cluster (positive if flat is lower)": "too close to tell, as a value is within 0.05 eV of zero", "binding per atom, against lone adatoms": "all 2 methods agree"}, "structures_in_r²SCAN+rVV10": {"surface_cell_ang": [[12.68, 0.0], [6.34, 10.98]], "flat": {"shape": "planar", "raised_atoms": 0, "distances_between_neighbours_ang": [2.71, 2.71, 2.71, 2.71, 2.71], "each_atom's_nearest_in_the_slab_ang": ["S 2.49, S 2.76", "S 2.42, S 2.42, S 2.42", "S 2.49, S 2.77", "S 2.63, S 2.63"], "heights_over_the_clean_slab's_highest_atom_but_H_ang": [2.07, 1.61, 2.08, 2.09], "largest_move_of_a_slab_atom_but_H_ang": 0.04, "bader_charge_e": 1.66, "atoms'_Hirshfeld_moments_muB": [4.5, 4.2, 4.5, -4.9], "moment_of_the_cell_muB": 8.0, "highest_filled_and_lowest_empty_level_on_the_mesh_from_the_vacuum_eV": [-3.82, -3.6], "binding_within_the_cluster_lifted_off_and_frozen_eV": 3.36, "binding_of_that_frozen_cluster_to_the_slab_eV": 2.61, "distance_to_its_periodic_image_ang": 9.0, "atoms_from_its_middle_ang": ["Mn 1.36 0.01 0.11", "Mn 0.00 2.31 -0.35", "Mn -1.35 0.01 0.12", "Mn 0.00 -2.33 0.12"], "nearest_slab_atoms_ang": ["S 1.59 3.23 -1.93", "S -1.60 3.23 -1.93", "S 0.00 0.47 -1.93", "S 1.59 -2.26 -1.97", "S -1.60 -2.26 -1.97", "S 3.14 0.48 -1.94", "S -3.14 0.48 -1.94", "W 0.00 2.34 -3.54", "S 0.00 -4.99 -1.96"]}, "heaped": {"shape": "three-dimensional", "raised_atoms": 1, "distances_between_neighbours_ang": [2.64, 2.64, 2.65, 2.84, 2.85, 2.85], "each_atom's_nearest_in_the_slab_ang": ["S 3.79", "S 2.38, S 2.57, S 2.58", "S 2.38, S 2.56, S 2.57", "S 2.37, S 2.56, S 2.57"], "heights_over_the_clean_slab's_highest_atom_but_H_ang": [3.79, 1.72, 1.71, 1.71], "largest_move_of_a_slab_atom_but_H_ang": 0.04, "bader_charge_e": 1.57, "atoms'_Hirshfeld_moments_muB": [4.7, -4.3, -4.3, -4.3], "moment_of_the_cell_muB": -8.0, "highest_filled_and_lowest_empty_level_on_the_mesh_from_the_vacuum_eV": [-3.61, -3.51], "binding_within_the_cluster_lifted_off_and_frozen_eV": 4.2, "binding_of_that_frozen_cluster_to_the_slab_eV": 2.07, "distance_to_its_periodic_image_ang": 9.8, "atoms_from_its_middle_ang": ["Mn -0.01 0.00 1.55", "Mn 1.43 -0.82 -0.51", "Mn 0.01 1.64 -0.52", "Mn -1.42 -0.82 -0.52"], "nearest_slab_atoms_ang": ["S 0.01 0.00 -2.23", "S -3.17 0.00 -2.20", "S 1.59 2.74 -2.21", "S -1.58 -2.75 -2.20", "S -1.59 2.74 -2.21", "S 3.18 0.00 -2.21", "S 1.59 -2.75 -2.21", "W -1.60 -0.93 -3.82", "W 0.00 1.85 -3.82", "W 1.61 -0.93 -3.82"]}}, "states_in_HSE06+D3(BJ)": {"flat": {"moment_of_the_cell_muB": 8.0, "highest_filled_and_lowest_empty_level_on_the_mesh_from_the_vacuum_eV": [-3.66, -3.3]}, "heaped": {"moment_of_the_cell_muB": -8.0, "highest_filled_and_lowest_empty_level_on_the_mesh_from_the_vacuum_eV": [-3.48, -3.27]}, "clean slab": {"band_edges_from_the_vacuum_on_a_3x3_mesh_through_Gamma_eV": [-6.12, -3.79]}, "D3's_part_of_heaped_less_flat_which_can_jump_with_coordination_eV": 0.15}, "lone_adatom": {"binding_against_the_free_atom_eV": {"r²SCAN+rVV10": 0.65, "PBEsol": 1.24, "rev-vdW-DF2": 0.73, "HSE06+D3(BJ)": 0.44}, "in_r²SCAN+rVV10": {"each_atom's_nearest_in_the_slab_ang": ["S 2.48, S 2.50, S 2.57"], "heights_over_the_clean_slab's_highest_atom_but_H_ang": [1.73], "largest_move_of_a_slab_atom_but_H_ang": 0.06, "bader_charge_e": 0.66, "atoms'_Hirshfeld_moments_muB": [5.1], "moment_of_the_cell_muB": 5.0, "highest_filled_and_lowest_empty_level_on_the_mesh_from_the_vacuum_eV": [-3.86, -3.67]}}, "free_atom's_unpaired_electrons": {"r²SCAN+rVV10": 5.0, "PBEsol": 5.0, "rev-vdW-DF2": 5.0, "HSE06+D3(BJ)": 5.0}, "clean_slab_in_r²SCAN+rVV10": {"band_edges_from_the_vacuum_on_a_3x3_mesh_through_Gamma_eV": [-5.95, -3.98]}, "other_runs": "Those of the lone adatom, the clean slab and the other references are in this pair's record of two atoms, and each smaller cluster's in its own.", "notes_on_the_results": {"doubts": ["With 2 Mn a reacted structure lies lower in r²SCAN+rVV10, so the intact ones that the energies use are only metastable."]}, "run_times": ["relaxations with a learned potential, and not DFT, 5 runs (52 atoms): 1 to 6 s each on one shared H100.", "search for a cluster's structures on the learned potential PET-MAD-S v1.6.0 (52 atoms): 390 s on 8 vCPUs (AMD EPYC).", "search for a cluster's structures on the learned potential PET-OMat-S v1.0.0 (52 atoms): 228 s on 8 vCPUs (AMD EPYC).", "r²SCAN+rVV10 points of a first look at a cluster, in the DFT code, 10 runs (52 atoms): 114 to 186 s each on 8 vCPUs (AMD EPYC, AMD EPYC 9755).", "r²SCAN+rVV10 points of a first look at a cluster (first steps chosen on PET-MAD-S v1.6.0, corrected to them), in the DFT code, 4 runs (52 atoms): 146 to 679 s each on 8 vCPUs (AMD EPYC, AMD EPYC 9755).", "r²SCAN+rVV10 points of a first look at a cluster (first steps chosen on PET-OMat-S v1.0.0, corrected to them), in the DFT code, 3 runs (52 atoms): 109 to 282 s each on 8 vCPUs (AMD EPYC, AMD EPYC 9755).", "r²SCAN+rVV10 points that relax a cluster, in the DFT code, 4 runs (52 atoms): 155 to 497 s each on 8 vCPUs (AMD EPYC).", "r²SCAN+rVV10 points that relax a cluster (first steps chosen on PET-OMat-S v1.0.0, corrected to them), in the DFT code, 3 runs (52 atoms): 38 to 549 s each on 8 vCPUs (AMD EPYC).", "r²SCAN+rVV10 points that relax a cluster (first steps chosen on PET-MAD-S v1.6.0, corrected to them), in the DFT code (52 atoms): 230 s on 8 vCPUs (AMD EPYC).", "r²SCAN+rVV10 points that relax a cluster, with the search for lower states, in the DFT code, 3 runs (52 atoms): 1,763 to 2,270 s each on 16 vCPUs (AMD EPYC 9755, Intel Xeon).", "PBEsol points that relax a cluster, with the search for lower states, in the DFT code, 4 runs (52 atoms): 303 to 878 s each on 16 vCPUs (AMD EPYC 9755, Intel Xeon, Intel Xeon 6975P-C).", "rev-vdW-DF2 points that relax a cluster, with the search for lower states, in the DFT code, 2 runs (52 atoms): 291 to 540 s each on 16 vCPUs (Intel Xeon, Intel Xeon 6975P-C).", "HSE06+D3(BJ) single point of a cluster on its slab, with the search for lower states, in the DFT code, 2 runs (52 atoms): 1,652 to 2,800 s each on 32 vCPUs (Intel Xeon).", "r²SCAN+rVV10 single points of a cluster lifted off its slab, with the search for lower states, in the DFT code, 2 runs (4 atoms): 91 to 264 s each on 8 vCPUs (AMD EPYC 9755)."]}